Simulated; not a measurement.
{"material": "P3₁21 Se(10-10) on P6₃/mmc WS₂(0001)", "family": "junctions of semiconductors and insulators", "design": {"substrate": "WS2", "film": "Se", "fit": 1}, "method": "One abrupt interface between two stoichiometric slabs in vacuum, at 0 K, with the film strained to the substrate. Indices are on the axes of each space group's standard setting. Each crystal was relaxed beforehand in r²SCAN+rVV10 in VASP. The learned potential PET-MAD ranked its faces and endings, and with D3 chose the arrangement, and but for magnetic metals and some other magnets set the film's thinning and inner displacements and each slab's far face, which DFT holds as they are. r²SCAN+rVV10 in our DFT code (PAW, 480 eV, dipole correction) relaxed up to 6 Å on each side of the interface, and the same atoms of each slab alone, for up to three pairs of endings. The values are those of the pair with the highest work of separation less the cost of its two cuts, which is the potential's less what the bare slabs gain in DFT. Band edges are those of the unstrained bulk crystals in HSE06, plus any spin–orbit shift from r²SCAN in VASP, lined up by the atoms' potentials in each slab's middle, and followed to the interface along any field there.", "check_against_measurements": {"summary": "The valence offsets were compared with published measurements on 103 pairs, whatever face was measured, and the conduction offsets on 40, many of them derived from measured gaps. They were 0.91 and 0.93 eV off (root mean square). Half of the valence offsets were within 0.38 eV, but 19 missed by over 1 eV, and the worst by 3.9 eV. Sorted afterwards, those with a face that is said to be made neutral by a partly filled plane, or with a warning of a field, did no better than predicting no change, and those with a gap of over 6 eV were about 1.2 eV off. The work and the dipole are unchecked. About a fifth of the library was added after this comparison: most of its magnets, ordered alloys and semimetals, every crystal of over 24 atoms, and those with Pr, Nd or a noble gas.", "properties": {"valence offset": {"bar": "missed, with a mean error in a change of 0.92 eV, against a bar of 0.35 and 1.76 for predicting no change", "least_change_taken_as_resolved": "0.95 eV"}, "conduction offset": {"bar": "missed, with a mean error in a change of 0.70 eV, against a bar of 0.35 and 1.42 for predicting no change", "least_change_taken_as_resolved": "0.95 eV"}}}, "warnings": ["Nothing tests how far the two crystals would react in time, or whether this interface could be grown. Other faces, endings or oxygen contents can give very different values."], "substrate": {"formula": "WS2", "space_group": "P6_3/mmc", "lattice_lengths_A": [3.167, 3.167, 12.419], "face": "(0001)", "cells_in_the_ending": 1, "outer_planes_before_relaxing": "S, W at 1.6 Å", "on_the_relaxed_bare_face": "each element's outermost atom lies at a depth of 0.0 Å for S and 1.6 Å for W", "hse06_gap_eV": 1.5, "r2scan_rvv10_gap_without_spin_orbit_coupling_eV": 1.11, "spin_orbit_coupling_included": true, "bare_ionisation_energy_eV": 5.46, "bare_electron_affinity_eV": 3.95}, "film": {"formula": "Se", "space_group": "P3_121", "lattice_lengths_A": [4.312, 4.312, 5.031], "face": "(10-10)", "cells_in_the_ending": 1, "outer_planes_before_relaxing": "Se, Se at 0.9 Å, Se at 1.7 Å", "note": "The lattice lengths are the unstrained crystal's, and the bare levels the strained film's.", "hse06_gap_eV": 1.57, "r2scan_rvv10_gap_without_spin_orbit_coupling_eV": 1.09, "spin_orbit_coupling_included": true, "bare_ionisation_energy_eV": 5.23, "bare_electron_affinity_eV": 3.65}, "fit": "4 cells of Se(10-10) on 10 of WS₂(0001), with [1-210] along [5-4-10], in 86.9 Å² and 192 atoms; the film is strained by +4.3% and −4.0% in the plane and −0.5% along its normal", "values": {"valence_offset_eV": 0.14, "conduction_offset_eV": 0.21, "work_of_separation_J_per_m2": 0.27, "shortest_distance_across_A": 3.22, "interface_dipole_eV": -0.09, "alignment": "between types I and II, as the two valence edges are nearly level"}, "standard_errors": {}, "definitions": {"valence_offset_eV": "The film's valence edge less the substrate's.", "conduction_offset_eV": "The film's conduction edge less the substrate's.", "work_of_separation_J_per_m2": "The energy to part the interface into two relaxed slabs, with the film still strained.", "shortest_distance_across_A": "The shortest distance between an atom of the substrate and one of the film.", "interface_dipole_eV": "How far joining raises the film's levels against the substrate's, from where a common vacuum level puts them."}, "search": ["the learned potential PET-MAD, with D3's dispersion, relaxed 32 placings, and has a work of separation of 0.30 J/m² for this one", "WS₂ ends, before relaxing and in one cell of its face, in S, W at 1.6 Å", "Se ends, before relaxing and in one cell of its face, in Se, Se at 0.9 Å, Se at 1.7 Å", "Se is chiral, and the search may have laid it in either hand"], "other_endings": [], "bonding": "shortest distance across 3.22 Å (Se–S, the film's atom first); contacts within 1.17 times their covalent radii and 0.7 Å of both atoms' shortest: none", "structure": {"cell_A": [[-1.584, 8.229, 0.0], [-9.502, -5.486, 0.0], [0.0, 0.0, 60.48]], "symbols": "S W S S W S S W S S W S S W S S W S S W S S W S S W S S W S S W S S W S S W S S W S S W S S W S S W S S W S S W S S W S S W S S W S S W S S W S S W S S W S S W S S W S S W S S W S S W S S W S S W S S W S S W S S W S S W S S W S S W S S W S Se Se Se Se Se Se Se Se Se Se Se Se Se Se Se Se Se Se Se Se Se Se Se Se Se Se Se Se Se Se Se Se Se Se Se Se Se Se Se Se Se Se Se Se Se Se Se Se Se Se Se Se Se Se Se Se Se Se Se Se Se Se Se Se Se Se Se Se Se Se Se Se", "substrate_atoms": 120, "positions_from_the_learned_potential_A": [[-6.33, -1.83, 7.67], [-7.92, -0.92, 9.23], [-6.33, -1.83, 10.79], [-7.92, -0.91, 13.84], [-6.33, -1.83, 15.4], [-7.92, -0.91, 16.97], [-6.33, -1.83, 20.05], [-7.92, -0.91, 21.61], [-6.33, -1.83, 23.18], [-7.93, -0.92, 26.22], [-6.34, -1.83, 27.78], [-7.91, -0.91, 29.33], [-7.92, 0.91, 7.67], [-9.5, 1.83, 9.23], [-7.92, 0.91, 10.79], [-9.5, 1.83, 13.84], [-7.92, 0.91, 15.4], [-9.5, 1.83, 16.97], [-7.92, 0.91, 20.05], [-9.5, 1.83, 21.61], [-7.92, 0.91, 23.18], [-9.51, 1.83, 26.23], [-7.92, 0.92, 27.78], [-9.5, 1.82, 29.35], [-4.75, 6.4, 7.67], [-4.75, -0.92, 9.23], [-4.75, 6.4, 10.79], [-4.75, -0.91, 13.84], [-3.17, -1.83, 15.4], [-4.75, -0.91, 16.97], [-3.17, -1.83, 20.05], [-4.75, -0.91, 21.61], [-3.17, -1.83, 23.18], [-4.75, -0.91, 26.22], [-3.17, -1.82, 27.79], [-4.77, -0.91, 29.34], [-4.75, 0.91, 7.67], [-6.34, 1.83, 9.23], [-4.75, 0.91, 10.79], [-6.33, 1.83, 13.84], [-4.75, 0.91, 15.4], [-6.33, 1.83, 16.97], [-4.75, 0.91, 20.05], [-6.33, 1.83, 21.61], [-4.75, 0.91, 23.18], [-6.33, 1.83, 26.22], [-4.76, 0.92, 27.79], [-6.34, 1.83, 29.35], [-6.33, 3.66, 7.67], [-7.92, 4.57, 9.23], [-6.33, 3.66, 10.79], [-7.92, 4.57, 13.84], [-6.33, 3.66, 15.4], [-7.92, 4.57, 16.97], [-6.33, 3.66, 20.05], [-7.92, 4.57, 21.61], [-6.33, 3.66, 23.18], [-7.92, 4.57, 26.22], [-6.34, 3.66, 27.79], [-6.34, -3.66, 29.35], [-1.58, 0.91, 7.67], [-3.17, 1.83, 9.23], [-1.58, 0.91, 10.79], [-3.17, 1.83, 13.84], [-1.58, 0.91, 15.4], [-3.17, 1.83, 16.97], [-1.58, 0.91, 20.05], [-3.17, 1.83, 21.61], [-1.58, 0.91, 23.18], [-3.17, 1.84, 26.23], [-1.59, 0.92, 27.8], [-3.18, 1.83, 29.36], [-3.17, 3.66, 7.67], [-4.75, 4.57, 9.23], [-3.17, 3.66, 10.79], [-4.75, 4.57, 13.84], [-3.17, 3.66, 15.4], [-4.75, 4.57, 16.97], [-3.17, 3.66, 20.05], [-4.75, 4.57, 21.61], [-3.17, 3.66, 23.18], [-4.75, 4.58, 26.23], [-3.17, 3.66, 27.8], [-4.77, 4.59, 29.34], [-9.5, 3.66, 7.67], [-9.5, -3.66, 9.23], [-9.5, 3.66, 10.79], [-9.5, -3.66, 13.84], [-7.92, -4.57, 15.4], [-9.5, -3.66, 16.97], [-7.92, -4.57, 20.05], [-9.5, -3.66, 21.61], [-7.92, -4.57, 23.18], [-9.51, -3.66, 26.24], [-7.92, -4.57, 27.8], [-9.5, -3.66, 29.37], [-9.5, -1.83, 7.67], [-1.58, 4.57, 9.23], [-9.5, -1.83, 10.79], [-1.58, 4.57, 13.84], [-9.5, -1.83, 15.4], [-1.58, 4.57, 16.97], [-9.5, -1.83, 20.05], [-1.58, 4.57, 21.61], [-9.5, -1.83, 23.18], [-1.59, 4.57, 26.24], [-9.51, -1.83, 27.8], [-1.59, 4.58, 29.37], [-1.58, 6.4, 7.67], [-3.17, 7.31, 9.23], [-1.58, 6.4, 10.79], [-3.17, 7.31, 13.84], [-1.58, 6.4, 15.4], [-3.17, 7.31, 16.97], [-1.58, 6.4, 20.05], [-3.17, 7.31, 21.61], [-1.58, 6.4, 23.18], [-1.58, -0.91, 26.23], [-1.59, 6.4, 27.8], [-1.59, -0.91, 29.36], [-4.51, -1.83, 52.81], [-7.61, 4.74, 52.09], [-7.95, -2.4, 51.14], [-5.77, 4.09, 49.0], [-6.47, -1.69, 48.15], [-9.22, 3.58, 47.34], [-4.59, -2.1, 45.31], [-7.66, 4.49, 44.43], [-8.03, -2.59, 43.62], [-5.78, 4.07, 41.59], [-6.47, -1.69, 40.71], [-9.22, 3.58, 39.9], [-4.59, -2.1, 37.87], [-7.67, 4.44, 37.03], [-8.03, -2.7, 36.18], [-5.83, 3.78, 34.05], [-6.52, -2.01, 33.16], [-9.29, 3.24, 32.44], [-9.65, -2.52, 52.81], [-1.68, 1.31, 52.09], [-3.59, 2.4, 51.14], [-9.33, -4.82, 49.0], [-2.12, 3.11, 48.15], [-3.28, 0.15, 47.34], [-9.74, -2.78, 45.31], [-1.72, 1.06, 44.43], [-3.67, 2.21, 43.62], [-9.34, -4.84, 41.59], [-2.12, 3.11, 40.71], [-3.28, 0.15, 39.9], [-9.74, -2.78, 37.87], [-1.74, 1.01, 37.04], [-3.68, 2.12, 36.19], [-9.4, -5.16, 34.11], [-2.15, 2.7, 33.23], [-3.26, -0.36, 32.32], [-5.3, 2.28, 52.81], [-6.82, 0.63, 52.09], [-8.74, 1.72, 51.14], [-4.98, -0.02, 49.0], [-7.26, 2.43, 48.15], [-8.42, -0.53, 47.34], [-5.38, 2.02, 45.31], [-6.87, 0.37, 44.43], [-8.82, 1.53, 43.62], [-4.99, -0.04, 41.59], [-7.26, 2.43, 40.71], [-8.42, -0.53, 39.9], [-5.38, 2.02, 37.87], [-6.87, 0.32, 37.01], [-8.82, 1.41, 36.18], [-5.01, -0.31, 33.95], [-7.34, 2.13, 33.18], [-8.53, -0.98, 32.41], [-10.44, 1.6, 52.81], [-2.47, 5.43, 52.09], [-4.38, 6.52, 51.14], [-10.13, -0.71, 49.0], [-2.91, 7.23, 48.15], [-4.07, 4.27, 47.34], [-10.53, 1.33, 45.31], [-2.51, 5.17, 44.43], [-4.46, 6.33, 43.62], [-10.13, -0.73, 41.59], [-2.91, 7.23, 40.71], [-4.07, 4.27, 39.9], [-10.53, 1.33, 37.87], [-2.53, 5.13, 37.04], [-4.47, 6.22, 36.19], [-10.2, -1.08, 34.12], [-2.93, 6.84, 33.23], [-4.09, 3.77, 32.4]], "relaxed_positions_A": [[-6.33, -1.83, 7.67], [-7.92, -0.92, 9.23], [-6.33, -1.83, 10.79], [-7.92, -0.91, 13.84], [-6.33, -1.83, 15.4], [-7.92, -0.91, 16.97], [-6.33, -1.83, 20.05], [-7.92, -0.91, 21.61], [-6.33, -1.83, 23.18], [-7.93, -0.92, 26.25], [-6.33, -1.83, 27.8], [-7.9, -0.91, 29.36], [-7.92, 0.91, 7.67], [-9.5, 1.83, 9.23], [-7.92, 0.91, 10.79], [-9.5, 1.83, 13.84], [-7.92, 0.91, 15.4], [-9.5, 1.83, 16.97], [-7.92, 0.91, 20.05], [-9.5, 1.83, 21.61], [-7.92, 0.91, 23.18], [-9.51, 1.83, 26.25], [-7.92, 0.92, 27.8], [-9.5, 1.82, 29.37], [-4.75, 6.4, 7.67], [-4.75, -0.92, 9.23], [-4.75, 6.4, 10.79], [-4.75, -0.91, 13.84], [-3.17, -1.83, 15.4], [-4.75, -0.91, 16.97], [-3.17, -1.83, 20.05], [-4.75, -0.91, 21.61], [-3.17, -1.83, 23.18], [-4.75, -0.91, 26.24], [-3.17, -1.82, 27.81], [-4.76, -0.91, 29.37], [-4.75, 0.91, 7.67], [-6.34, 1.83, 9.23], [-4.75, 0.91, 10.79], [-6.33, 1.83, 13.84], [-4.75, 0.91, 15.4], [-6.33, 1.83, 16.97], [-4.75, 0.91, 20.05], [-6.33, 1.83, 21.61], [-4.75, 0.91, 23.18], [-6.33, 1.83, 26.25], [-4.75, 0.92, 27.81], [-6.34, 1.83, 29.38], [-6.33, 3.66, 7.67], [-7.92, 4.57, 9.23], [-6.33, 3.66, 10.79], [-7.92, 4.57, 13.84], [-6.33, 3.66, 15.4], [-7.92, 4.57, 16.97], [-6.33, 3.66, 20.05], [-7.92, 4.57, 21.61], [-6.33, 3.66, 23.18], [-7.92, 4.56, 26.25], [-6.34, 3.66, 27.81], [-6.33, -3.66, 29.38], [-1.58, 0.91, 7.67], [-3.17, 1.83, 9.23], [-1.58, 0.91, 10.79], [-3.17, 1.83, 13.84], [-1.58, 0.91, 15.4], [-3.17, 1.83, 16.97], [-1.58, 0.91, 20.05], [-3.17, 1.83, 21.61], [-1.58, 0.91, 23.18], [-3.16, 1.83, 26.26], [-1.59, 0.92, 27.83], [-3.17, 1.83, 29.39], [-3.17, 3.66, 7.67], [-4.75, 4.57, 9.23], [-3.17, 3.66, 10.79], [-4.75, 4.57, 13.84], [-3.17, 3.66, 15.4], [-4.75, 4.57, 16.97], [-3.17, 3.66, 20.05], [-4.75, 4.57, 21.61], [-3.17, 3.66, 23.18], [-4.75, 4.57, 26.25], [-3.17, 3.66, 27.82], [-4.76, 4.59, 29.37], [-9.5, 3.66, 7.67], [-9.5, -3.66, 9.23], [-9.5, 3.66, 10.79], [-9.5, -3.66, 13.84], [-7.92, -4.57, 15.4], [-9.5, -3.66, 16.97], [-7.92, -4.57, 20.05], [-9.5, -3.66, 21.61], [-7.92, -4.57, 23.18], [-9.5, -3.66, 26.26], [-7.92, -4.57, 27.82], [-9.5, -3.66, 29.39], [-9.5, -1.83, 7.67], [-1.58, 4.57, 9.23], [-9.5, -1.83, 10.79], [-1.58, 4.57, 13.84], [-9.5, -1.83, 15.4], [-1.58, 4.57, 16.97], [-9.5, -1.83, 20.05], [-1.58, 4.57, 21.61], [-9.5, -1.83, 23.18], [-1.59, 4.57, 26.26], [-9.5, -1.83, 27.82], [-1.59, 4.58, 29.39], [-1.58, 6.4, 7.67], [-3.17, 7.31, 9.23], [-1.58, 6.4, 10.79], [-3.17, 7.31, 13.84], [-1.58, 6.4, 15.4], [-3.17, 7.31, 16.97], [-1.58, 6.4, 20.05], [-3.17, 7.31, 21.61], [-1.58, 6.4, 23.18], [-1.58, -0.91, 26.26], [-1.59, 6.4, 27.82], [-1.59, -0.91, 29.38], [-4.53, -1.91, 52.77], [-7.64, 4.67, 52.04], [-7.97, -2.47, 51.1], [-5.79, 4.02, 48.95], [-6.49, -1.76, 48.1], [-9.24, 3.51, 47.29], [-4.61, -2.17, 45.26], [-7.68, 4.41, 44.39], [-8.05, -2.66, 43.57], [-5.8, 4.0, 41.54], [-6.49, -1.76, 40.67], [-9.24, 3.51, 39.86], [-4.61, -2.17, 37.83], [-7.69, 4.36, 36.99], [-8.04, -2.73, 36.15], [-5.81, 3.8, 34.15], [-6.52, -1.98, 33.25], [-9.27, 3.28, 32.54], [-9.67, -2.59, 52.77], [-1.7, 1.24, 52.04], [-3.61, 2.33, 51.1], [-9.35, -4.9, 48.95], [-2.14, 3.04, 48.1], [-3.3, 0.08, 47.29], [-9.76, -2.86, 45.26], [-1.74, 0.98, 44.39], [-3.69, 2.14, 43.57], [-9.36, -4.91, 41.54], [-2.14, 3.04, 40.67], [-3.3, 0.08, 39.86], [-9.76, -2.86, 37.83], [-1.75, 0.94, 37.0], [-3.69, 2.07, 36.15], [-9.38, -5.12, 34.2], [-2.13, 2.74, 33.33], [-3.25, -0.28, 32.44], [-5.32, 2.21, 52.77], [-6.84, 0.55, 52.04], [-8.76, 1.64, 51.1], [-5.0, -0.1, 48.95], [-7.28, 2.35, 48.1], [-8.44, -0.61, 47.29], [-5.4, 1.94, 45.26], [-6.89, 0.3, 44.39], [-8.84, 1.45, 43.57], [-5.01, -0.11, 41.54], [-7.28, 2.35, 40.67], [-8.44, -0.61, 39.86], [-5.4, 1.94, 37.83], [-6.89, 0.25, 36.97], [-8.83, 1.38, 36.14], [-5.0, -0.29, 34.07], [-7.32, 2.13, 33.27], [-8.53, -0.92, 32.51], [-10.46, 1.52, 52.77], [-2.49, 5.35, 52.04], [-4.4, 6.44, 51.1], [-10.15, -0.78, 48.95], [-2.93, 7.16, 48.1], [-4.09, 4.19, 47.29], [-10.55, 1.26, 45.26], [-2.53, 5.1, 44.39], [-4.49, 6.25, 43.57], [-10.15, -0.8, 41.54], [-2.93, 7.16, 40.67], [-4.09, 4.19, 39.86], [-10.55, 1.26, 37.83], [-2.55, 5.05, 37.0], [-4.49, 6.19, 36.15], [-10.18, -1.04, 34.23], [-2.91, 6.87, 33.32], [-4.07, 3.83, 32.51]], "largest_force_eV_per_A": 0.016}, "run_times": ["structure search with the learned potential PET-MAD and D3 (192 atoms): 354 s on 16 vCPUs (AMD EPYC).", "r²SCAN+rVV10 potentials and edges of a bulk crystal in our DFT code, 2 runs (3 to 6 atoms): 7 to 14 s each on 16 vCPUs (AMD EPYC, Intel Xeon).", "HSE06 band edges of a bulk crystal in our DFT code, 2 runs (3 to 6 atoms): 10 to 12 s each on 16 vCPUs (AMD EPYC).", "r²SCAN+rVV10 relaxation of a slab in our DFT code, 3 runs (72 to 192 atoms): 61 to 476 s each on 16 vCPUs (AMD EPYC).", "r²SCAN+rVV10 single point of a slab in our DFT code, 3 runs (72 to 192 atoms): 48 to 398 s each on 16 vCPUs (AMD EPYC)."]}